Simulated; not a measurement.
{"series": "Wet etching by F⁻ with NH₄⁺, with 3 further water molecules: Ge–SiH₃, with OH or SiH₃ on the centre", "what_changes": "the number of SiH₃ groups on the centre", "about": "These values are gathered from the members' own records, and the series may have further members that aren't given here. A pair of members is compared in the methods that have both. The methods disagree on it if two put it in opposite orders, each by more than any stated margin, and it's otherwise too close to tell if one is within that margin. Signs are counted likewise. A percentage is null where the mean size is within the margin. Agreement between methods doesn't show that they're right.", "quantities": [{"quantity": "the free-energy barrier at 25 °C, in kJ/mol, as the largest rise from the separate reactants, their complex or an intermediate", "methods_and_checks": ["Each cluster is a free molecule, whose name gives the bond that breaks after a dash, or as atoms 1 and 2 of its SMILES, and one step's rate isn't a film's etch rate. The functionals' values are def2-TZVPD single points by PySCF 2.15.1, in SMD water unless another continuum is named, on B3LYP-D4's structures, which a learned potential proposed, and with B3LYP-D4's vibrations. Any CCSD(T) is Psi4 1.11's DLPNO, with MP2's correction to the basis limit and ωB97M-V's solvation. The separate reactants are the cluster alone, and the etchant with its waters, each at 1 mol/L but for water, which is pure. Every method's barrier is along the path whose top is the lowest found by ωB97M-V, though it may start from a minimum beside that path, and every method's highest free energy is on that same path, which needn't be the lowest by the other methods. These calculations missed their check against measurements. ωB97M-V's barriers are 13 kJ/mol (17%) off on average for molecules in water, and order 49 of 53 clearly different pairs rightly, but its differences are about as far off as the measured ones are large. Against films' etch rates it's 27 kJ/mol (30%) off for Si, Ge and their compounds, and 44 (54%) too low for metals' oxides. It orders only 24 of 35 clear pairs of films rightly, and wrongly makes nitride faster than silica in dilute HF, and Ge slower than Si in H₂O₂.", "The etchant's parts start together, and the cost of bringing them together from a dilute bath is left out."], "members": [{"member": "Ge(OH)₃–SiH₃", "note": "Associative. Its zero leaves out the coming together of F⁻ and NH₄⁺ from a dilute bath, whose free energy is −6 kJ/mol by ωB97M-V at 1 mol/L, from three waters round each.", "ωB97M-V": 160.9, "PBE0-D3(BJ)": 156.7, "r²SCAN-D4": 156.6, "LC-ωPBE-D3(BJ)": 178.3, "ωB97M-V in C-PCM": 146.1}, {"member": "Ge(SiH₃)(OH)₂–SiH₃", "note": "Associative. Its zero leaves out the coming together of F⁻ and NH₄⁺ from a dilute bath, whose free energy is −6 kJ/mol by ωB97M-V at 1 mol/L, from three waters round each.", "ωB97M-V": 147.7, "PBE0-D3(BJ)": 139.8, "r²SCAN-D4": 135.5, "LC-ωPBE-D3(BJ)": 159.1, "ωB97M-V in C-PCM": 135.1}, {"member": "Ge(SiH₃)₂(OH)–SiH₃", "note": "Direct. Its zero leaves out the coming together of F⁻ and NH₄⁺ from a dilute bath, whose free energy is −6 kJ/mol by ωB97M-V at 1 mol/L, from three waters round each. Its record lists a doubt.", "ωB97M-V": 156.8, "PBE0-D3(BJ)": 158.1, "r²SCAN-D4": 157.3, "LC-ωPBE-D3(BJ)": 176.9, "ωB97M-V in C-PCM": 150.7}, {"member": "Ge(SiH₃)₃–SiH₃", "note": "Direct. Its zero leaves out the coming together of F⁻ and NH₄⁺ from a dilute bath, whose free energy is −6 kJ/mol by ωB97M-V at 1 mol/L, from three waters round each. Its record lists a doubt.", "ωB97M-V": 203.2, "PBE0-D3(BJ)": 208.4, "r²SCAN-D4": 208.4, "LC-ωPBE-D3(BJ)": 223.9, "ωB97M-V in C-PCM": 202.2}], "agreement": {"margin": 4.0, "all methods": {"on_each_member's_sign": {"agree": 4, "disagree": 0}, "on_each_pair's_order": {"agree": 5, "disagree": 1}}, "PBE0-D3(BJ) against ωB97M-V": {"on_each_member's_sign": {"agree": 4, "disagree": 0}, "on_each_pair's_order": {"agree": 5, "disagree": 0, "too_close_to_tell": 1}, "mean_difference": -1.4, "mean_absolute_difference_as_percent_of_the_mean_size": 2.8, "mean_absolute_difference_in_changes_between_members_as_percent_of_their_mean_size": 26.3}, "r²SCAN-D4 against ωB97M-V": {"on_each_member's_sign": {"agree": 4, "disagree": 0}, "on_each_pair's_order": {"agree": 5, "disagree": 0, "too_close_to_tell": 1}, "mean_difference": -2.7, "mean_absolute_difference_as_percent_of_the_mean_size": 3.3, "mean_absolute_difference_in_changes_between_members_as_percent_of_their_mean_size": 33.4}, "LC-ωPBE-D3(BJ) against ωB97M-V": {"on_each_member's_sign": {"agree": 4, "disagree": 0}, "on_each_pair's_order": {"agree": 5, "disagree": 0, "too_close_to_tell": 1}, "mean_difference": 17.4, "mean_absolute_difference_as_percent_of_the_mean_size": 10.4, "mean_absolute_difference_in_changes_between_members_as_percent_of_their_mean_size": 17.9}, "ωB97M-V in C-PCM against ωB97M-V": {"on_each_member's_sign": {"agree": 4, "disagree": 0}, "on_each_pair's_order": {"agree": 5, "disagree": 1}, "mean_difference": -8.63, "mean_absolute_difference_as_percent_of_the_mean_size": 5.2, "mean_absolute_difference_in_changes_between_members_as_percent_of_their_mean_size": 28.1}}}, {"quantity": "the path's highest free energy above the separate reactants at 25 °C, in kJ/mol", "methods_and_checks": ["Each cluster is a free molecule, whose name gives the bond that breaks after a dash, or as atoms 1 and 2 of its SMILES, and one step's rate isn't a film's etch rate. The functionals' values are def2-TZVPD single points by PySCF 2.15.1, in SMD water unless another continuum is named, on B3LYP-D4's structures, which a learned potential proposed, and with B3LYP-D4's vibrations. Any CCSD(T) is Psi4 1.11's DLPNO, with MP2's correction to the basis limit and ωB97M-V's solvation. The separate reactants are the cluster alone, and the etchant with its waters, each at 1 mol/L but for water, which is pure. Every method's barrier is along the path whose top is the lowest found by ωB97M-V, though it may start from a minimum beside that path, and every method's highest free energy is on that same path, which needn't be the lowest by the other methods. These calculations missed their check against measurements. ωB97M-V's barriers are 13 kJ/mol (17%) off on average for molecules in water, and order 49 of 53 clearly different pairs rightly, but its differences are about as far off as the measured ones are large. Against films' etch rates it's 27 kJ/mol (30%) off for Si, Ge and their compounds, and 44 (54%) too low for metals' oxides. It orders only 24 of 35 clear pairs of films rightly, and wrongly makes nitride faster than silica in dilute HF, and Ge slower than Si in H₂O₂.", "The etchant's parts start together, and the cost of bringing them together from a dilute bath is left out."], "members": [{"member": "Ge(OH)₃–SiH₃", "ωB97M-V": 160.9, "PBE0-D3(BJ)": 156.7, "r²SCAN-D4": 156.6, "LC-ωPBE-D3(BJ)": 178.3, "ωB97M-V in C-PCM": 146.1}, {"member": "Ge(SiH₃)(OH)₂–SiH₃", "ωB97M-V": 147.7, "PBE0-D3(BJ)": 139.8, "r²SCAN-D4": 135.5, "LC-ωPBE-D3(BJ)": 159.1, "ωB97M-V in C-PCM": 135.1}, {"member": "Ge(SiH₃)₂(OH)–SiH₃", "ωB97M-V": 156.8, "PBE0-D3(BJ)": 158.1, "r²SCAN-D4": 157.3, "LC-ωPBE-D3(BJ)": 176.9, "ωB97M-V in C-PCM": 150.7}, {"member": "Ge(SiH₃)₃–SiH₃", "ωB97M-V": 203.2, "PBE0-D3(BJ)": 208.4, "r²SCAN-D4": 208.4, "LC-ωPBE-D3(BJ)": 223.9, "ωB97M-V in C-PCM": 202.2}], "agreement": {"margin": 4.0, "all methods": {"on_each_member's_sign": {"agree": 4, "disagree": 0}, "on_each_pair's_order": {"agree": 5, "disagree": 1}}, "PBE0-D3(BJ) against ωB97M-V": {"on_each_member's_sign": {"agree": 4, "disagree": 0}, "on_each_pair's_order": {"agree": 5, "disagree": 0, "too_close_to_tell": 1}, "mean_difference": -1.4, "mean_absolute_difference_as_percent_of_the_mean_size": 2.8, "mean_absolute_difference_in_changes_between_members_as_percent_of_their_mean_size": 26.3}, "r²SCAN-D4 against ωB97M-V": {"on_each_member's_sign": {"agree": 4, "disagree": 0}, "on_each_pair's_order": {"agree": 5, "disagree": 0, "too_close_to_tell": 1}, "mean_difference": -2.7, "mean_absolute_difference_as_percent_of_the_mean_size": 3.3, "mean_absolute_difference_in_changes_between_members_as_percent_of_their_mean_size": 33.4}, "LC-ωPBE-D3(BJ) against ωB97M-V": {"on_each_member's_sign": {"agree": 4, "disagree": 0}, "on_each_pair's_order": {"agree": 5, "disagree": 0, "too_close_to_tell": 1}, "mean_difference": 17.4, "mean_absolute_difference_as_percent_of_the_mean_size": 10.4, "mean_absolute_difference_in_changes_between_members_as_percent_of_their_mean_size": 17.9}, "ωB97M-V in C-PCM against ωB97M-V": {"on_each_member's_sign": {"agree": 4, "disagree": 0}, "on_each_pair's_order": {"agree": 5, "disagree": 1}, "mean_difference": -8.63, "mean_absolute_difference_as_percent_of_the_mean_size": 5.2, "mean_absolute_difference_in_changes_between_members_as_percent_of_their_mean_size": 28.1}}}]}